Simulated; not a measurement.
{"formula": "Ba5Pd2O9", "space_group": "P321", "property": "Bader charges", "method": {"name": "r²SCAN, with Bader's analysis of the density", "program": "our DFT code", "known_error": "In our tests on over 100 crystals, our DFT code's and VASP's mean charges of an element differed by 0.01 e in the median, and by about 0.3 e at most, in perchlorates, where our DFT code's match a calculation with all the electrons."}, "notes": ["Sites are numbered by element in the order of the structure's list, and are given only where an element's atoms differ by 0.05 e or more.", "A Bader charge is not an oxidation state: in a salt it's usually smaller, and in an alloy it also counts how the atoms share the space.", "Our own script averages the atoms' charges, and gives any maximum of the density on a bond between two like atoms of a non-metal or metalloid to those atoms.", "The remaining notes are on the crystal's structure and ground state.", "In our tests on compounds of Rh, Ir, Pd, Pt or Au with oxygen or a halogen, the gap in r²SCAN was typically 30 to 50% narrower than HSE06's, which may itself be too wide."], "values": {"mean_charges_e": {"Ba": 1.55, "Pd": 1.35, "O": -1.16}, "charges_of_unlike_sites_e": {"Ba1": 1.48, "Ba2": 1.46, "Ba3": 1.56, "Ba4": 1.59, "Ba5": 1.57, "O1": -1.03, "O2": -1.23, "O3": -1.1, "O4": -1.2, "O5": -1.19}, "mean_basin_volumes_Å3": {"Ba": 23.7, "Pd": 10.8, "O": 13.9}}, "structure": {"cell": {"a": 10.175, "c": 8.858}, "sites": [["Ba", "1a", 0, 0, 0], ["Ba", "2d", "1/3", "2/3", 0.247], ["Ba", "3e", 0.6333, 0, 0], ["Ba", "3f", 0.6709, 0, 0.5], ["Ba", "6g", 0.033, 0.3359, 0.7359], ["Pd", "2c", 0, 0, 0.3479], ["Pd", "2d", "1/3", "2/3", 0.5934], ["Pd", "2d", "1/3", "2/3", 0.898], ["O", "3f", 0.1491, 0, 0.5], ["O", "6g", 0.0075, 0.8338, 0.2237], ["O", "6g", 0.171, 0.6501, 0.7461], ["O", "6g", 0.1759, 0.4907, 0.0228], ["O", "6g", 0.1768, 0.4953, 0.469]], "relaxed_in": "r²SCAN", "starting_structure": "a guess, made by putting other elements into another crystal's structure, and relaxing or resizing it with learned potentials"}, "ground_state": {"method": "r²SCAN", "program": "our DFT code", "energy_above_hull_meV_per_atom": 0, "magnetic_order": "none"}, "run_times": {"this_property": ["Our DFT code, r²SCAN single point with Bader charges (48 atoms, 80 k-points): 58 s on 16 vCPUs (AMD EPYC)."]}}